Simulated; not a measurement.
{"series": "Single impacts of Ar at 15 eV on Cu(111), along the normal, aimed at a point 0.1 Å from the highest atom of the first element in the host's formula", "what_changes": "the surface's ending or coverage, and with it the atoms at the aim", "about": "These values are gathered from the members' own records, and the series may have further members that aren't given here. A pair of members is compared in the methods that have both. The methods disagree on it if two put it in opposite orders, each by more than any stated margin, and it's otherwise too close to tell if one is within that margin. Signs are counted likewise. A percentage is null where the mean size is within the margin. Agreement between methods doesn't show that they're right.", "quantities": [{"quantity": "the share of its energy that the projectile takes away, in %", "methods_and_checks": [{"for": ["bare Cu(111)"], "about": "Each value is from one trajectory of a neutral atom into a slab at rest, by Born–Oppenheimer dynamics in VASP in the functional that is named. In r²SCAN this method passed our check against measured scattering and trapping of noble gases on Pt and W, which doesn't test damage or sputtering. The periodic cells are small, which can change what leaves and the damage. Such cells were tested against much larger ones with Ar, on a learned potential. Where either cell lost an atom off its top, both lost as many in about 70%. The counts of broken bonds differed by 28% of their mean. Bonds are judged by distance."}, {"for": ["bare Cu(111), after adding 9.1 Cl per nm²"], "about": "Each value is from one trajectory of a neutral atom into a slab at rest, by Born–Oppenheimer dynamics in VASP in the functional that is named. It hasn't been checked against measurements. The periodic cells are small, which can change what leaves and the damage. Such cells were tested against much larger ones with Ar, on a learned potential. Where either cell lost an atom off its top, both lost as many in about 70%. The counts of broken bonds differed by 28% of their mean. Bonds are judged by distance."}], "members": [{"member": "bare Cu(111)", "note": "In r²SCAN: The Ar is reflected, and keeps 2.47 eV (16.5% of its energy). Nothing else leaves within 193 fs. No bond is left broken or new.", "r²SCAN": 16.5, "PBEsol": 15.5, "RPBE": 17.8}, {"member": "bare Cu(111), after adding 9.1 Cl per nm²", "note": "In r²SCAN: The Ar is reflected, and keeps 0.53 eV (3.6% of its energy). Nothing else leaves within 374 fs. Its own record lists a doubt.", "r²SCAN": 3.6}]}, {"quantity": "the projectile's greatest depth beneath the top layer of Cu atoms, in Å", "methods_and_checks": [{"for": ["bare Cu(111)"], "about": "Each value is from one trajectory of a neutral atom into a slab at rest, by Born–Oppenheimer dynamics in VASP in the functional that is named. In r²SCAN this method passed our check against measured scattering and trapping of noble gases on Pt and W, which doesn't test damage or sputtering. That layer's height is the one above which the slab at rest has about one such atom per 30 Å²."}, {"for": ["bare Cu(111), after adding 9.1 Cl per nm²"], "about": "Each value is from one trajectory of a neutral atom into a slab at rest, by Born–Oppenheimer dynamics in VASP in the functional that is named. It hasn't been checked against measurements. That layer's height is the one above which the slab at rest has about one such atom per 30 Å²."}], "members": [{"member": "bare Cu(111)", "note": "Its highest Cu, which is bonded to 9 Cu, lies 0.0 Å above that layer, and its highest atom of any kind 0.0 Å.", "r²SCAN": -1.34, "PBEsol": -1.34, "RPBE": -1.35}, {"member": "bare Cu(111), after adding 9.1 Cl per nm²", "note": "Its highest Cu, which is bonded to 9 Cu and 3 Cl, lies 0.2 Å above that layer, and its highest atom of any kind 1.8 Å. Its own record lists a doubt.", "r²SCAN": -1.96}]}, {"quantity": "the greatest kinetic energy of any of the slab's atoms, in eV", "methods_and_checks": [{"for": ["bare Cu(111)"], "about": "Each value is from one trajectory of a neutral atom into a slab at rest, by Born–Oppenheimer dynamics in VASP in the functional that is named. In r²SCAN this method passed our check against measured scattering and trapping of noble gases on Pt and W, which doesn't test damage or sputtering."}, {"for": ["bare Cu(111), after adding 9.1 Cl per nm²"], "about": "Each value is from one trajectory of a neutral atom into a slab at rest, by Born–Oppenheimer dynamics in VASP in the functional that is named. It hasn't been checked against measurements."}], "members": [{"member": "bare Cu(111)", "r²SCAN": 10.04, "PBEsol": 10.23, "RPBE": 9.93}, {"member": "bare Cu(111), after adding 9.1 Cl per nm²", "note": "Its own record lists a doubt.", "r²SCAN": 2.79}]}, {"quantity": "the potential energy at the step with the greatest force on the projectile, in eV", "methods_and_checks": ["Single points in VASP on structures from one r²SCAN trajectory for each member, counted from the slab at rest and the projectile far away. All the methods share those structures, and what an impact leaves is partly chance, so their agreement doesn't make a jump between members a trend. No such energy has been checked against a measurement."], "members": [{"member": "bare Cu(111)", "r²SCAN": 10.05, "r²SCAN+rVV10": 9.85, "PBEsol": 9.57, "RPBE": 10.97}, {"member": "bare Cu(111), after adding 9.1 Cl per nm²", "note": "Its own record lists a doubt.", "r²SCAN": 7.18, "r²SCAN+rVV10": 6.99, "PBEsol": 6.4, "RPBE": 7.69}], "agreement": {"margin": 0.2, "all methods": {"on_each_member's_sign": {"agree": 2, "disagree": 0}, "on_each_pair's_order": {"agree": 1, "disagree": 0}}, "r²SCAN+rVV10 against r²SCAN": {"on_each_member's_sign": {"agree": 2, "disagree": 0}, "on_each_pair's_order": {"agree": 1, "disagree": 0}, "mean_difference": -0.195, "mean_absolute_difference_as_percent_of_the_mean_size": 2.3, "mean_absolute_difference_in_changes_between_members_as_percent_of_their_mean_size": 0.3}, "PBEsol against r²SCAN": {"on_each_member's_sign": {"agree": 2, "disagree": 0}, "on_each_pair's_order": {"agree": 1, "disagree": 0}, "mean_difference": -0.63, "mean_absolute_difference_as_percent_of_the_mean_size": 7.3, "mean_absolute_difference_in_changes_between_members_as_percent_of_their_mean_size": 10.5}, "RPBE against r²SCAN": {"on_each_member's_sign": {"agree": 2, "disagree": 0}, "on_each_pair's_order": {"agree": 1, "disagree": 0}, "mean_difference": 0.715, "mean_absolute_difference_as_percent_of_the_mean_size": 8.3, "mean_absolute_difference_in_changes_between_members_as_percent_of_their_mean_size": 14.3}}}]}